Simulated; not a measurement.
{"series": "Interstitials at the intrinsic stacking fault on (1 1 1) in fcc Al", "what_changes": "the guest", "about": "These values are gathered from the members' own records, and the series may have further members that aren't given here. A pair of members is compared in the methods that have both. The methods disagree on it if two put it in opposite orders, each by more than any stated margin, and it's otherwise too close to tell if one is within that margin. Signs are counted likewise. A percentage is null where the mean size is within the margin. Agreement between methods doesn't show that they're right.", "quantities": [{"quantity": "the segregation energy on the lowest site found in the fault's own layers, in eV", "methods_and_checks": ["Each energy is against a site far from the fault, and is negative where the fault binds the guest. r²SCAN relaxed a member in VASP 6.6.1, with plane waves and PAW, and any other functional is a single point on that structure, scaled to its own volume but for HSE06 and TASK. These segregation energies haven't been checked against measurements. Any checks and tests that are quoted were made in another program, our DFT code, on like cells. On six nonmagnetic solutes in metals, the two programs' segregation energies differed on average by 0.005 eV (6%) in r²SCAN, and 0.006 (9%) in PBEsol and RPBE."], "members": [{"member": "interstitial H", "r2SCAN": -0.036, "PBEsol": -0.059, "RPBE": -0.03}, {"member": "interstitial He", "r2SCAN": -0.295, "PBEsol": -0.233, "RPBE": -0.265}, {"member": "interstitial B", "r2SCAN": -0.475, "PBEsol": -0.436, "RPBE": -0.431}, {"member": "interstitial N", "r2SCAN": -0.096, "PBEsol": -0.04, "RPBE": -0.032}, {"member": "interstitial O", "r2SCAN": -0.001, "PBEsol": 0.008, "RPBE": 0.01}, {"member": "interstitial F", "r2SCAN": -0.013, "PBEsol": -0.013, "RPBE": -0.013}], "agreement": {"margin": 0.01, "all methods": {"on_each_member's_sign": {"agree": 5, "disagree": 0, "too_close_to_tell": 1}, "on_each_pair's_order": {"agree": 14, "disagree": 1}}, "PBEsol against r2SCAN": {"on_each_member's_sign": {"agree": 5, "disagree": 0, "too_close_to_tell": 1}, "on_each_pair's_order": {"agree": 14, "disagree": 1}, "mean_difference": 0.0238, "mean_absolute_difference_as_percent_of_the_mean_size": 20.6, "mean_absolute_difference_in_changes_between_members_as_percent_of_their_mean_size": 19.0}, "RPBE against r2SCAN": {"on_each_member's_sign": {"agree": 5, "disagree": 0, "too_close_to_tell": 1}, "on_each_pair's_order": {"agree": 14, "disagree": 0, "too_close_to_tell": 1}, "mean_difference": 0.0258, "mean_absolute_difference_as_percent_of_the_mean_size": 16.9, "mean_absolute_difference_in_changes_between_members_as_percent_of_their_mean_size": 13.8}}}]}